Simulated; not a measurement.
{"title": "Electromigration barriers: the Si vacancy in W5Si3", "crystal": {"formula": "W5Si3", "structure": "W5Si3 type", "space group": "I4/mcm (140)", "r²SCAN conventional cell's edges in Å, and its angles": [9.618, 9.618, 4.94, 90.0, 90.0, 90.0]}, "method": "Plane-wave PAW DFT in our DFT code, in a periodic cell of 128 sites, at the perfect crystal's lattice at 0 K, with no spin–orbit coupling or zero-point energy. The learned potential PET-MAD proposed the starting structures, and gives none of the values. Structures and vibrations are r²SCAN's, without spin, with 0.25 eV of Gaussian smearing and k-points about 0.23 Å⁻¹ apart. Energies are single points on an interpolated mesh that is three times as fine, extrapolated from 0.15 eV of smearing to none, each with a search for lower electronic and magnetic states at 0.33 Å⁻¹. PBEsol and RPBE take those structures, scaled to their own volumes of the crystal. The smooth cutoff's middle is 360 eV in r²SCAN and 360 eV in the others. Each energy is corrected to zero pressure, by r²SCAN's stress and bulk modulus.", "lab_check": "This method missed its lab check. The main method differed from the measured values of 12 energies of vacancies' formation and migration by 12% on average; 5 elements' activation energies of self-diffusion by 3% on average; 5 elements' diffusion coefficients at high temperatures by a factor of 6.9 on average (all too low); 7 tracers' activation energies in compounds by 27% on average (5 too high); and 4 tracers' diffusion coefficients in compounds by a factor of 110 on average (all too low). Those are in Al, Co, Cu, Mo, MoSi2, Ni2Si, Ni3Al, NiAl, TiAl and W, and we found no firm value for Ru, Rh or Ir. Only the compounds' tracers were outside our limits. Compounds were taken as exactly stoichiometric, though a slight excess of one element can move their energies by more than these misses.", "our_tests": "In r²SCAN, in five or six crystals of high symmetry, cells of over twice the size moved 24 single defects' formation energies by 2% on average (0.13 eV at most), and 10 vacancies' barriers by 2% (0.08 eV). One of those cells' 9 searches for an interstitial missed its lowest form, by 0.2 eV. Denser k-points moved such energies by under 1% on average, and prefactors by up to threefold. A second search, on another potential, repeated 20 of 20 defects' barriers, and VASP's single points differed on 13 by under 1% on average (0.04 eV at most). A search can still miss a lower form or route. ", "about": "As this defect travels it carries 1 Si atom the other way. A migration barrier is the highest saddle of the lowest route found on which the defect advances without end, over the lowest form that has the same atoms, which needn't lie on that route. How much it carries depends on its number too, so the activation energy adds its formation energy, with atoms taken from or given to the bulk. That is an effective energy at 300 °C, with the chemical potentials that the bulk's single defects set at the exact composition. Rates are from classical harmonic transition-state theory, with the forms in equilibrium with each other, and are poor for barriers under about 0.15 eV. All methods use r²SCAN's vibrations of all the free atoms, in which any mode under 1.0 THz counts as that, but for a saddle's unstable one. Diffusion is that of a walk on the listed hops. A hop with no prefactor of its own takes that of r²SCAN's limiting one, and a form with no vibrations of its own takes the entropy of r²SCAN's lowest. The walk's count of parallel paths can be threefold off. The temperatures stand for a working chip, an accelerated test and the hottest step in making its wiring, at zero pressure. The current's force isn't calculated here. Lengths are in Å, volumes in Å³, charges in e and moments in μB. Bader charges are rough, and are left out where the program found their basins unstable.", "search": {"about": "The potential tried hops of near atoms of either element into an empty site, and of two in a chain where one alone fell back. The defect had to stay within about 5 Å across, with at most three further misplaced atoms or empty sites. It sought no saddle over 7 eV. r²SCAN screened the likely hops by single points, and refined the lowest routes by climbing-image elastic bands.", "on the potential": {"forms": 55, "elastic bands": 108}, "in r²SCAN": {"single points": 8, "relaxations": 2, "elastic bands": 2}}, "effective formation energy of its lowest form, eV": {"r²SCAN": 0.74, "PBEsol": 0.88, "RPBE": 0.57, "spread": "0.32 eV, or 43% of their mean size"}, "supercell": [[9.6182, -9.6182, 0.0], [-9.6182, -9.6182, 0.0], [9.6182, 0.0, -9.881]], "perfect crystal, in r²SCAN": {"Si": {"mean Bader charge": -0.49, "mean Bader volume": 13.1}, "W": {"mean Bader charge": 0.29, "mean Bader volume": 14.98}}, "forms, with energies over each method's lowest": [{"form": 1, "energy, eV": {"r²SCAN": 0.0, "PBEsol": 0.0, "RPBE": 0.0}, "in r²SCAN": {"parts": [{"part": "Si vacancy", "site's multiplicity and symmetry": "4, 422", "neighbours": {"Si": "2 at 2.37", "W": "8 at 2.54"}, "neighbours in the perfect cell": {"Si": "2 at 2.47", "W": "8 at 2.58"}, "neighbours' mean Bader charges": {"Si": -0.61, "W": 0.31}}], "structure": {"elements, in order": "Si47W80", "positions": [[4.8091, -14.4274, -6.0732], [-1.63, -6.4207, -4.9241], [6.421, -11.2476, -4.924], [7.9977, -12.8144, -7.3805], [6.4241, -8.0049, -7.4232], [0.0, -9.6183, -1.2353], [0.0, -9.6183, -3.7053], [3.1971, -11.248, -2.4868], [1.6129, -6.425, -2.4646], [3.193, -8.0053, -4.9461], [1.6131, -3.1931, -4.9461], [4.8091, -4.8092, -3.7053], [4.8092, -4.8091, -6.1812], [8.005, -6.4249, -4.9462], [6.4252, -1.6128, -4.9461], [8.005, -3.194, -7.4235], [6.422, -17.616, -7.3803], [4.8091, -4.809, -8.6717], [4.8091, -14.4273, -1.3375], [-1.6206, -6.422, -0.0301], [6.4221, -11.2387, -0.0303], [7.9884, -12.8152, -2.4865], [6.425, -8.0052, -2.4645], [9.6183, -9.6182, -1.2352], [9.6184, -9.6182, -3.7053], [3.1931, -1.6129, -2.4645], [1.6295, -16.0394, -2.4865], [12.8154, -7.9885, -4.9242], [1.63, -12.8154, -4.9243], [9.6182, -9.6183, -6.1755], [9.6181, -9.6181, -8.6458], [12.8121, -11.2316, -7.4234], [11.2385, -6.4221, -7.3809], [3.1938, -8.0049, 0.0128], [1.6133, -3.194, 0.0125], [4.8089, -14.4273, -8.6199], [4.8092, -4.8091, -1.2294], [-1.6134, -16.0423, 0.0126], [-3.194, -11.2314, 0.0127], [-1.6131, -12.8114, -2.4649], [-3.1976, -7.9885, -2.4864], [0.0, -9.6183, -6.1754], [0.0, -9.6182, -8.6457], [3.1963, -11.2389, -7.3805], [1.6132, -6.4242, -7.423], [-6.4221, -7.9977, -0.0302], [1.6205, -12.8145, -0.0301], [4.1106, -12.302, -4.9073], [10.3481, -11.7722, -7.4182], [4.8151, -9.6195, -6.1758], [9.617, -14.4333, -6.1757], [6.9344, -13.7278, -4.9073], [7.4659, -10.3524, -7.4052], [8.8827, -11.7755, -4.9359], [2.1571, -10.3536, -4.936], [12.2776, -13.7026, -7.408], [5.5275, -12.2812, -7.4154], [-0.7359, -7.4609, -2.4747], [5.5325, -6.9605, -4.9406], [0.0048, -4.809, -3.7053], [4.809, -9.6134, -3.7053], [2.1496, -8.8904, -2.4675], [2.6577, -5.5326, -4.9406], [4.0855, -6.9604, -2.4698], [-2.6838, -5.5082, -2.503], [7.4687, -8.8902, -4.943], [0.7277, -7.4686, -4.9427], [4.0857, -2.6579, -4.9408], [0.7343, -11.7705, -7.4052], [14.4214, -9.6172, -6.1757], [9.6194, -4.8029, -6.1758], [6.9605, -4.0854, -4.9406], [7.4644, -0.73, -7.4182], [-0.7279, -11.7679, -4.9429], [11.768, -10.3462, -4.9431], [2.663, -13.7092, -7.415], [5.534, -2.6593, -7.4082], [4.0906, -12.2811, 0.0045], [0.7279, -2.1498, -2.4677], [4.803, -9.6194, -1.2349], [-0.0013, -4.803, -1.235], [-2.6627, -4.0907, 0.0043], [7.4612, -10.3536, -2.4744], [-0.7341, -2.1521, -0.0054], [2.1521, -10.3524, -0.0054], [2.6579, -4.0855, -2.47], [5.508, -12.3018, -2.5027], [8.8903, -7.4686, -2.4677], [5.5081, -16.5528, -4.9079], [-0.0046, -14.4274, -3.7054], [-4.8093, -9.623, -3.7053], [2.1573, -18.5011, -2.4747], [2.6837, -15.1263, -4.9075], [4.1097, -16.5526, -2.5033], [6.9604, -5.5326, -2.47], [-2.1571, -8.8825, -4.9362], [10.3536, -7.461, -4.9365], [8.888, -7.4643, -7.4182], [5.5339, -6.9589, -0.0025], [9.6184, -4.8161, -8.6459], [14.4343, -9.6182, -8.6458], [11.7703, -8.8841, -7.4052], [2.6592, -5.5339, -0.0029], [13.7089, -6.9554, -7.4151], [6.9589, -5.5339, -7.4082], [7.4643, -8.8881, 0.0076], [0.7298, -7.4643, 0.0072], [-5.534, -12.2775, -0.0026], [0.7354, -11.7755, -2.4745], [-4.8032, -9.6169, -1.2349], [0.0012, -14.4333, -1.2349], [-2.6593, -13.7023, -0.0026], [-2.1495, -10.346, -2.4679], [-0.73, -11.7721, 0.0076], [-7.4644, -10.3481, 0.0076], [2.6838, -13.7286, -2.503], [-4.0857, -12.2759, -2.4701], [8.884, -17.0842, -7.4052], [-4.0908, -6.9552, 0.0047], [9.6182, -14.4205, -8.6458], [4.8021, -9.6182, -8.6458], [2.1538, -8.8883, -7.4181], [2.6629, -15.1457, 0.0046], [4.0841, -6.959, -7.4081], [6.9551, -15.1456, -7.4151], [-2.1524, -8.884, -0.0054], [0.7341, -17.0842, -0.0054]]}}}, {"form": 2, "energy, eV": {"r²SCAN": 0.76, "PBEsol": 0.79, "RPBE": 0.77}, "in r²SCAN": {"parts": [{"part": "Si vacancy", "site's multiplicity and symmetry": "8, m.2m"}]}}], "hops, with energies likewise": [{"hop": 1, "from form": 1, "to form": 1, "moves": ["Si goes 2.27 Å along about ⟨001⟩, from Si's site to Si's site"], "saddle, eV": {"r²SCAN": 1.24, "PBEsol": 1.15, "RPBE": 1.06}, "r²SCAN Vineyard prefactor from form 1, THz": 3.0}, {"hop": 2, "from form": 1, "to form": 2, "moves": ["Si goes 3.74 Å along about ⟨-212⟩, from Si's site to Si's site"], "saddle, eV": {"r²SCAN": 5.83, "PBEsol": 5.74, "RPBE": 5.34}, "r²SCAN Vineyard prefactor from form 1, THz": 6.3}], "directions": {"in the basal plane": {"the hops in one period of r²SCAN's route, each in some orientation and sense": [2, 2], "limiting hop": {"r²SCAN": 2, "PBEsol": 2, "RPBE": 2}, "migration barrier, eV": {"r²SCAN": 5.83, "PBEsol": 5.74, "RPBE": 5.34, "spread": "0.49 eV, or 9% of their mean size"}, "activation energy, with its formation, eV": {"r²SCAN": 6.57, "PBEsol": 6.63, "RPBE": 5.91, "spread": "0.72 eV, or 11% of their mean size"}, "r²SCAN migration volume": 12.8, "rates": {"r²SCAN unstable mode, i THz": 6.3, "r²SCAN Vineyard prefactor from form 1, in the fixed cell, THz": 6.3, "prefactor with thermal expansion, as used, THz": 1900.0, "log10 of the passages over one such saddle each way, per second, over the number of defects in the lowest form": {"100 °C": {"r²SCAN": -63.4, "PBEsol": -62.3, "RPBE": -56.8, "spread": 6.6}, "300 °C": {"r²SCAN": -36.0, "PBEsol": -35.2, "RPBE": -31.7, "spread": 4.3}, "400 °C": {"r²SCAN": -28.4, "PBEsol": -27.7, "RPBE": -24.7, "spread": 3.7}}}, "log10 of the defect's own diffusion coefficient at 300 °C, in cm²/s": {"r²SCAN": -50.3, "PBEsol": -49.6, "RPBE": -46.0}, "limiting saddle, in r²SCAN": {"moving atoms": [{"element": "Si", "off the straight line": 0.49, "neighbours": {"W": "1 at 2.20, 1 at 2.23, 1 at 2.39, 1 at 2.67", "Si": "1 at 2.56, 1 at 2.69"}, "Bader charge": 0.61, "Bader volume": 11.9}], "structure": {"elements, in order": "Si47W80", "positions": [[4.8685, -14.4657, -6.071], [-3.461, -5.9221, -3.9718], [6.4095, -11.202, -4.925], [8.0019, -12.8066, -7.4536], [6.4242, -8.0056, -7.4067], [-0.0102, -9.6065, -1.2513], [-0.0254, -9.5817, -3.7201], [3.2036, -11.2553, -2.5056], [1.6178, -6.4137, -2.4429], [3.1478, -8.0018, -4.9535], [1.5739, -3.2534, -4.9546], [4.8085, -4.8114, -3.7046], [4.8053, -4.8108, -6.1729], [7.9805, -6.4003, -4.9345], [6.4179, -1.5876, -4.9603], [8.0241, -3.18, -7.357], [6.4418, -17.6406, -7.4995], [4.8024, -4.8099, -8.6513], [4.814, -14.4067, -1.3069], [-1.5777, -6.4181, 0.1127], [6.4366, -11.2045, -0.0326], [8.043, -12.7257, -2.5388], [6.4214, -7.9894, -2.4793], [9.6288, -9.6155, -1.2257], [9.6298, -9.6037, -3.6962], [3.2064, -1.6132, -2.4545], [1.6757, -16.0489, -2.4948], [12.6469, -8.0769, -4.7685], [1.6468, -12.8204, -4.9218], [9.6267, -9.6091, -6.1911], [9.6118, -9.6227, -8.6604], [12.7733, -11.2824, -7.5075], [11.2104, -6.4293, -7.3654], [3.1918, -8.0182, -0.0735], [1.6529, -3.1655, 0.0634], [4.8299, -14.4209, -8.6338], [4.8139, -4.8045, -1.2412], [-1.593, -16.0389, 0.0128], [-3.1794, -11.2292, 0.0128], [-1.6055, -12.8, -2.4678], [-3.1464, -7.943, -2.4384], [-0.0095, -9.5851, -6.171], [0.005, -9.6032, -8.6372], [3.2095, -11.2437, -7.3704], [1.6168, -6.4302, -7.4198], [-6.3973, -7.9867, -0.0458], [1.6326, -12.8172, -0.0581], [4.1269, -12.327, -4.9037], [10.3235, -11.7907, -7.4265], [4.8019, -9.6099, -6.1806], [9.5379, -14.504, -6.1591], [7.0758, -13.5853, -4.9885], [7.4666, -10.3378, -7.4062], [8.9217, -11.7274, -4.9539], [2.1484, -10.3443, -4.9362], [12.2596, -13.7316, -7.4171], [5.5434, -12.2763, -7.4071], [-0.6967, -7.4351, -2.4752], [5.5169, -6.9697, -4.9377], [-0.0463, -4.8699, -3.7055], [4.797, -9.6004, -3.7179], [2.1412, -8.8934, -2.486], [2.653, -5.5427, -4.9412], [4.0724, -6.9586, -2.4865], [-2.4972, -5.3197, -2.0499], [7.4782, -8.8802, -4.9459], [0.6195, -7.3848, -4.9419], [4.0625, -2.685, -4.9317], [0.7539, -11.7502, -7.3828], [14.3161, -9.7059, -6.2171], [9.631, -4.7983, -6.1542], [6.9586, -4.055, -4.9307], [7.4652, -0.7288, -7.4011], [-0.7264, -11.7504, -4.9326], [11.7451, -10.4053, -4.9628], [2.6873, -13.7135, -7.3958], [5.5264, -2.6627, -7.3973], [4.0977, -12.2805, -0.0076], [0.7443, -2.1442, -2.4512], [4.8085, -9.6325, -1.2628], [0.0415, -4.7484, -1.2055], [-2.6427, -3.9917, 0.1826], [7.4681, -10.3077, -2.4769], [-0.6972, -2.1246, 0.0388], [2.1355, -10.3575, -0.0335], [2.6574, -4.0778, -2.4757], [5.549, -12.2965, -2.4754], [8.8956, -7.454, -2.4601], [5.1897, -16.9156, -5.3843], [0.0065, -14.4267, -3.6973], [-4.8071, -9.6373, -3.716], [2.1553, -18.5287, -2.4502], [2.7114, -15.1734, -4.9535], [4.1829, -16.5601, -2.499], [6.9711, -5.524, -2.4815], [-2.1948, -8.8388, -4.9762], [10.2892, -7.4448, -4.934], [8.8872, -7.4699, -7.4053], [5.5597, -6.9604, -0.0561], [9.6539, -4.7849, -8.622], [14.4143, -9.6439, -8.678], [11.7497, -8.9199, -7.4465], [2.6683, -5.518, -0.0189], [13.6203, -6.9742, -7.6316], [6.964, -5.5413, -7.3694], [7.477, -8.8836, -0.0121], [0.7442, -7.4637, 0.0102], [-5.5059, -12.2694, 0.0001], [0.7406, -11.7709, -2.4881], [-4.7791, -9.6179, -1.2435], [0.0193, -14.4326, -1.2351], [-2.6484, -13.7055, -0.0132], [-2.1544, -10.3247, -2.4852], [-0.7194, -11.7736, -0.0199], [-7.4443, -10.3279, 0.0238], [2.7109, -13.7301, -2.5325], [-4.0813, -12.2784, -2.4742], [8.9108, -17.0686, -7.4211], [-4.0715, -6.9476, 0.0382], [9.6373, -14.4234, -8.643], [4.8056, -9.6128, -8.6498], [2.1553, -8.8868, -7.412], [2.6684, -15.1517, -0.013], [4.0854, -6.9616, -7.3969], [6.9829, -15.1418, -7.4303], [-2.1498, -8.8835, -0.0067], [0.7559, -17.0861, -0.0285]]}}}, "along c": {"the hops in one period of r²SCAN's route, each in some orientation and sense": [1, 1], "limiting hop": {"r²SCAN": 1, "PBEsol": 1, "RPBE": 1}, "migration barrier, eV": {"r²SCAN": 1.24, "PBEsol": 1.15, "RPBE": 1.06, "spread": "0.19 eV, or 16% of their mean size"}, "activation energy, with its formation, eV": {"r²SCAN": 1.99, "PBEsol": 2.03, "RPBE": 1.62, "spread": "0.41 eV, or 22% of their mean size"}, "r²SCAN migration volume": 3.2, "rates": {"r²SCAN unstable mode, i THz": 5.8, "r²SCAN Vineyard prefactor from form 1, in the fixed cell, THz": 3.0, "prefactor with thermal expansion, as used, THz": 13.0, "log10 of the passages over one such saddle each way, per second, over the number of defects in the lowest form": {"100 °C": {"r²SCAN": -3.7, "PBEsol": -2.4, "RPBE": -1.2, "spread": 2.5}, "300 °C": {"r²SCAN": 2.2, "PBEsol": 3.0, "RPBE": 3.8, "spread": 1.6}, "400 °C": {"r²SCAN": 3.8, "PBEsol": 4.5, "RPBE": 5.2, "spread": 1.4}}}, "log10 of the defect's own diffusion coefficient at 300 °C, in cm²/s": {"r²SCAN": -13.1, "PBEsol": -12.2, "RPBE": -11.4}, "limiting saddle, in r²SCAN": {"moving atoms": [{"element": "Si", "off the straight line": 0.0, "neighbours": {"W": "4 at 2.37"}, "Bader charge": -0.01, "Bader volume": 13.7}], "structure": {"elements, in order": "Si47W80", "positions": [[4.8091, -14.4273, -4.9404], [-1.6178, -6.4339, -4.9405], [6.4338, -11.236, -4.9404], [8.0008, -12.8177, -7.3922], [6.4249, -7.9972, -7.43], [0.0, -9.6182, -1.233], [0.0, -9.6182, -3.6954], [3.1995, -11.2357, -2.4889], [1.621, -6.4249, -2.451], [3.1954, -7.9929, -4.9405], [1.6253, -3.1954, -4.9405], [4.8091, -4.8091, -3.6939], [4.8091, -4.8091, -6.1871], [7.9929, -6.4228, -4.9405], [6.4228, -1.6254, -4.9405], [7.9973, -3.1934, -7.4301], [6.4188, -17.619, -7.3921], [4.8091, -4.8091, -8.6848], [4.8091, -14.4274, -1.3581], [-1.6205, -6.4214, -0.0366], [6.4214, -11.2387, -0.0366], [8.0009, -12.8178, -2.4888], [6.425, -7.9973, -2.4509], [9.6183, -9.6182, -1.233], [9.6183, -9.6182, -3.6954], [3.1934, -1.621, -2.4511], [1.6175, -16.037, -2.4889], [12.8026, -8.0004, -4.9406], [1.6177, -12.8026, -4.9405], [9.6182, -9.6182, -6.1856], [9.6182, -9.6182, -8.648], [12.8116, -11.2392, -7.4301], [11.2357, -6.4187, -7.3922], [3.1969, -7.9977, 0.0366], [1.6205, -3.1968, 0.0366], [4.8091, -14.4274, -8.5229], [4.8091, -4.8091, -1.1962], [-1.6205, -16.0396, 0.0367], [-3.1968, -11.2388, 0.0366], [-1.621, -12.8116, -2.451], [-3.1995, -8.0008, -2.4888], [0.0, -9.6182, -6.1856], [0.0, -9.6182, -8.648], [3.1995, -11.2357, -7.3922], [1.621, -6.4249, -7.4299], [-6.4214, -7.9977, -0.0366], [1.6205, -12.8151, -0.0366], [4.0661, -12.1781, -4.9405], [10.3521, -11.7695, -7.4225], [4.8156, -9.5908, -6.176], [9.6457, -14.4338, -6.176], [7.0583, -13.6844, -4.9405], [7.4582, -10.3527, -7.4068], [8.9219, -11.7514, -4.9405], [2.1332, -10.3145, -4.9405], [12.2829, -13.705, -7.4197], [5.5219, -12.2866, -7.3639], [-0.7345, -7.4583, -2.4741], [5.5335, -6.9496, -4.9404], [0.0274, -4.8156, -3.705], [4.8155, -9.5907, -3.7049], [2.1512, -8.8843, -2.4584], [2.6687, -5.5335, -4.9404], [4.0868, -6.9536, -2.4612], [-2.6683, -5.5219, -2.5171], [7.464, -8.8935, -4.9405], [0.7248, -7.464, -4.9404], [4.0848, -2.6687, -4.9405], [0.7345, -11.7782, -7.4068], [14.4209, -9.6457, -6.176], [9.5907, -4.8027, -6.176], [6.9496, -4.0848, -4.9405], [7.467, -0.734, -7.4226], [-0.7247, -11.7725, -4.9405], [11.7724, -10.343, -4.9405], [2.6683, -13.7146, -7.364], [5.5314, -2.6646, -7.4198], [4.092, -12.2828, -0.0146], [0.7339, -2.1513, -2.4585], [4.8015, -9.6128, -1.2359], [0.0055, -4.8015, -1.2359], [-2.6646, -4.0921, -0.0145], [7.4583, -10.3528, -2.4742], [-0.7333, -2.1554, -0.0084], [2.1554, -10.3516, -0.0084], [2.6646, -4.0868, -2.4612], [5.522, -12.2866, -2.517], [8.8844, -7.467, -2.4584], [5.552, -16.6765, -4.9405], [-0.0275, -14.4209, -3.705], [-4.8156, -9.6456, -3.705], [2.16, -18.502, -2.4742], [2.5599, -15.1702, -4.9406], [4.0964, -16.5681, -2.5171], [6.9536, -5.5314, -2.4612], [-2.1332, -8.9219, -4.9406], [10.3145, -7.485, -4.9406], [8.8843, -7.467, -7.4226], [5.5262, -6.9536, 0.0144], [9.6127, -4.8168, -8.6451], [14.435, -9.6237, -8.6451], [11.7782, -8.8838, -7.4069], [2.6646, -5.5262, 0.0145], [13.7147, -6.9499, -7.3639], [6.9536, -5.5314, -7.4198], [7.4628, -8.8849, 0.0084], [0.7333, -7.4628, 0.0084], [-5.5261, -12.2828, 0.0145], [0.7344, -11.7782, -2.4742], [-4.8015, -9.6237, -1.2359], [-0.0055, -14.435, -1.2359], [-2.6646, -13.7104, 0.0144], [-2.1513, -10.3521, -2.4585], [-0.7333, -11.7737, 0.0084], [-7.4628, -10.3515, 0.0084], [2.6683, -13.7146, -2.5171], [-4.0869, -12.2829, -2.4613], [8.8838, -17.0765, -7.4068], [-4.0921, -6.9536, -0.0144], [9.6237, -14.4197, -8.645], [4.8015, -9.6127, -8.6451], [2.1513, -8.8844, -7.4225], [2.6646, -15.1444, -0.0144], [4.0868, -6.9536, -7.4197], [6.9498, -15.14, -7.3638], [-2.1554, -8.885, -0.0084], [0.7333, -17.081, -0.0084]]}}}}, "for reference, copper's vacancy, calculated alike": {"migration barrier, eV": {"r²SCAN": 0.81, "PBEsol": 0.82, "RPBE": 0.69}, "activation energy, with its formation, eV": {"r²SCAN": 1.96, "PBEsol": 2.07, "RPBE": 1.68}}, "doubts": ["Some of these results are doubtful; see the notes after them."], "notes_on_the_results": {"doubts": ["The potential's search left paths untried or unsettled that might be lower in the basal plane."]}, "run_times": ["r²SCAN relaxation of the crystal, and its stresses in each functional, in our DFT code (16 atoms): 306 s on 16 vCPUs (AMD EPYC).", "r²SCAN relaxation in our DFT code, 3 runs (127 to 128 atoms): 7 to 11 s each on one H200.", "r²SCAN single point, with a search for lower electronic states, in our DFT code, 5 runs (127 to 128 atoms): 20 to 24 s each on one H200.", "PBEsol single point, with a search for lower electronic states, in our DFT code, 5 runs (127 to 128 atoms): 13 to 16 s each on one H200.", "RPBE single point, with a search for lower electronic states, in our DFT code, 5 runs (127 to 128 atoms): 14 to 16 s each on one H200.", "r²SCAN vibrations in our DFT code, 4 runs (127 to 128 atoms): 17 to 135 s each on one H200.", "search for forms and paths on a learned potential (127 atoms): 1,158 s on 16 vCPUs (Intel Xeon).", "r²SCAN single points on proposed structures in our DFT code, 2 runs (127 atoms): 10 to 14 s each on one H200.", "r²SCAN climbing-image elastic band in our DFT code, 2 runs (127 atoms): 21 to 39 s each on one H200.", "r²SCAN vibrations, for some of the atoms, in our DFT code, 8 runs (127 atoms): 3,180 to 11,333 s each on 16 vCPUs (AMD EPYC, Intel Xeon)."]}